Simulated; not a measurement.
{"material": "I4₁/a BaAu₂O₄(100) on Pmn2₁ Cu₃PSe₄(110)", "family": "junctions of semiconductors and insulators", "design": {"substrate": "Cu3PSe4", "film": "BaAu2O4", "fit": 1}, "method": "One abrupt interface between two stoichiometric slabs in vacuum, at 0 K, with the film strained to the substrate. Indices are on the axes of each space group's standard setting. Each crystal was relaxed beforehand in r²SCAN+rVV10 in VASP. The learned potential PET-MAD ranked its faces and endings, and with D3 chose the arrangement, and but for magnetic metals and some other magnets set the film's thinning and inner displacements and each slab's far face, which DFT holds as they are. r²SCAN+rVV10 in our DFT code (PAW, 480 eV, dipole correction) relaxed up to 6 Å on each side of the interface, and the same atoms of each slab alone, for up to three pairs of endings. The values are those of the pair whose joined cell has the lowest energy in that DFT, once their unlike far faces are allowed for. The joined cells have the same atoms, and what one far face costs more than another is taken from single points of the same method, on slabs as wide as one repeat of the ending, which have those far faces, as the potential relaxed them, under the same top. Band edges are those of the unstrained bulk crystals in HSE06, plus any spin–orbit shift, lined up by the atoms' potentials in each slab's middle, and followed to the interface along any field there. The spin–orbit shifts of Cu₃PSe₄ and BaAu₂O₄ are from r²SCAN in VASP.", "check_against_measurements": {"summary": "The valence offsets were compared with published measurements on 103 pairs, whatever face was measured, and the conduction offsets on 40, many of them derived from measured gaps. They were 0.91 and 0.93 eV off (root mean square). Half of the valence offsets were within 0.38 eV, but 19 missed by over 1 eV, and the worst by 3.9 eV. Sorted afterwards, those with a face that is said to be made neutral by a partly filled plane, or with a warning of a field, did no better than predicting no change, and those with a gap of over 6 eV were about 1.2 eV off. The work and the dipole are unchecked. About a fifth of the library was added after this comparison: most of its magnets, ordered alloys and semimetals, every crystal of over 24 atoms, and those with Pr, Nd or a noble gas.", "properties": {"valence offset": {"bar": "missed, with a mean error in a change of 0.92 eV, against a bar of 0.35 and 1.76 for predicting no change", "least_change_taken_as_resolved": "0.95 eV"}, "conduction offset": {"bar": "missed, with a mean error in a change of 0.70 eV, against a bar of 0.35 and 1.42 for predicting no change", "least_change_taken_as_resolved": "0.95 eV"}}}, "known_limit": "Our DFT code often warns that a k-mesh, which is shifted off Γ, lacks the crystal's symmetry. For 107 bulk crystals with that warning, the HSE06 gaps were within 0.1 eV of VASP's. Its effect on the slabs is untested.", "warnings": ["Nothing tests how far the two crystals would react in time, or whether this interface could be grown. Other faces, endings or oxygen contents can give very different values."], "caution": "Some of these results are doubtful; see the notes after them.", "substrate": {"formula": "Cu3PSe4", "space_group": "Pmn2_1", "lattice_lengths_A": [7.638, 6.639, 6.357], "face": "(110)", "cells_in_the_ending": 1, "outer_planes_before_relaxing": "CuSe, CuSe at 0.4 Å, CuSe at 1.2 Å, PSe at 1.7 Å", "on_the_relaxed_bare_face": "each element's outermost atom lies at a depth of 0.0 Å for Se, 0.8 Å for Cu and 1.6 Å for P", "hse06_gap_eV": 1.07, "r2scan_rvv10_gap_without_spin_orbit_coupling_eV": 0.37, "spin_orbit_coupling_included": true, "bare_ionisation_energy_eV": 5.17, "bare_electron_affinity_eV": 4.1}, "film": {"formula": "BaAu2O4", "space_group": "I4_1/a", "lattice_lengths_A": [6.426, 6.426, 10.284], "face": "(100)", "cells_in_the_ending": 1, "outer_planes_before_relaxing": "O, AuO₂ at 0.7 Å, O at 1.3 Å, Ba₂Au₂ at 2.3 Å (the cut goes through a plane of O₂, and leaves it partly filled, with O)", "on_the_relaxed_bare_face": "each element's outermost atom lies at a depth of 0.0 Å for O, 0.1 Å for Au and 1.4 Å for Ba", "note": "The lattice lengths are the unstrained crystal's, and the bare levels the strained film's.", "hse06_gap_eV": 3.0, "r2scan_rvv10_gap_without_spin_orbit_coupling_eV": 1.83, "spin_orbit_coupling_included": true, "bare_ionisation_energy_eV": 7.41, "bare_electron_affinity_eV": 4.4}, "fit": "1 cell of BaAu₂O₄(100) on 1 of Cu₃PSe₄(110), with [010] along [001], in 64.3 Å² and 164 atoms; the film is strained by −1.1% and −1.6% in the plane and +1.9% along its normal", "values": {"valence_offset_eV": -1.69, "conduction_offset_eV": 0.24, "work_of_separation_J_per_m2": 1.35, "shortest_distance_across_A": 1.66, "interface_dipole_eV": 0.55, "alignment": "straddling (type I), with the lower conduction edge in Cu₃PSe₄ and the higher valence edge in Cu₃PSe₄"}, "standard_errors": {"valence_offset_eV": 0.09, "conduction_offset_eV": 0.09, "interface_dipole_eV": 0.09}, "definitions": {"valence_offset_eV": "The film's valence edge less the substrate's.", "conduction_offset_eV": "The film's conduction edge less the substrate's.", "work_of_separation_J_per_m2": "The energy to part the interface into two relaxed slabs, with the film still strained.", "shortest_distance_across_A": "The shortest distance between an atom of the substrate and one of the film.", "interface_dipole_eV": "How far joining raises the film's levels against the substrate's, from where a common vacuum level puts them.", "standard_errors": "Rough allowances for tied endings, a field in a slab, charge in r²SCAN's bands or a semimetal's gap on the k-mesh. They aren't statistical, and leave out the method's own error."}, "search": ["the learned potential PET-MAD, with D3's dispersion, relaxed 96 placings of 3 pairs of endings, and has a work of separation of 1.50 J/m² for this one", "Cu₃PSe₄ ends, before relaxing and in one cell of its face, in CuSe, CuSe at 0.4 Å, CuSe at 1.2 Å, PSe at 1.7 Å", "BaAu₂O₄ ends, before relaxing and in one cell of its face, in O, AuO₂ at 0.7 Å, O at 1.3 Å, Ba₂Au₂ at 2.3 Å (the cut goes through a plane of O₂, and leaves it partly filled, with O)"], "other_endings": ["in the same DFT with BaAu₂O₄ ending in AuO₂, O₂ at 0.8 Å, Ba₂Au₂ at 1.7 Å, O₂ at 2.7 Å (the cut goes through a plane of Au₂O₄, and leaves it partly filled, with AuO₂), which ranks 0.13 J/m² behind: valence offset −1.17 eV, conduction offset +0.77 eV, dipole +0.63 eV and work of separation 1.20 J/m², with a bare ionisation energy of 6.96 eV for BaAu₂O₄ and O–Cu nearest across (its joined cell's furthest atom, of Cu, moved 1.08 Å; less sure, for a field in a slab, next to no gap in the joined cell and states deep in a bare slab's gap)", "in the same DFT with BaAu₂O₄ ending in AuO₂, O₂ at 0.8 Å, Ba₂Au₂ at 1.7 Å, O₂ at 2.7 Å (the cut goes through a plane of Au₂O₄, and leaves it partly filled, with AuO₂), which ranks 0.22 J/m² behind: valence offset −1.45 eV, conduction offset +0.48 eV, dipole +0.35 eV and work of separation 1.34 J/m², with a bare ionisation energy of 6.97 eV for BaAu₂O₄ and O–Se nearest across (its joined cell's furthest atom, of Cu, moved 1.13 Å; less sure, for a field in a slab, next to no gap in the joined cell, states deep in a bare slab's gap and a rearranged bare slab)"], "bonding": "shortest distance across 1.66 Å (O–P, the film's atom first); contacts within 1.17 times their covalent radii and 0.7 Å of both atoms' shortest: O–P 1.6 per nm² at 1.66 Å, O–Se 1.6 per nm² at 1.84 Å, O–Cu 1.6 per nm² at 1.98 Å, Au–Se 3.1 per nm² at 2.49–2.61 Å, Au–Cu 1.6 per nm² at 2.93 Å, Ba–Se 1.6 per nm² at 3.47 Å", "structure": {"cell_A": [[6.357, 0.0, 0.0], [0.0, 10.12, 0.0], [0.0, 0.0, 57.6]], "symbols": "Cu Se Se Cu Cu Se P Se Se P Se Cu Cu Se Se Cu Cu Se Se Cu Cu Se P Se Se P Se Cu Cu Se Se Cu Cu Se Se Cu Cu Se P Se Se P Se Cu Cu Se Se Cu Cu Se Se Cu Cu Se P Se Se P Se Cu Cu Se Se Cu Cu Se Se Cu Cu Se P Se Se P Se Cu Cu Se Se Cu O O Au O O Ba Ba Au Au O O O O Au Au O O O O Ba Ba Au Au O O O O Au Au O O O O Ba Ba Au Au O O O O Au Au O O O O Ba Ba Au Au O O O O Au Au O O O O Ba Ba Au Au O O O O Au Au O O O O Ba Ba Au Au O O Au O O", "substrate_atoms": 80, "positions_from_the_learned_potential_A": [[0.3, 2.48, 7.4], [2.45, 2.02, 6.56], [5.59, 4.55, 7.07], [3.43, 3.85, 7.62], [0.41, 8.81, 8.71], [2.48, 8.78, 7.69], [3.22, 0.7, 8.19], [5.5, 0.53, 7.96], [2.25, 5.24, 9.04], [6.35, 5.1, 9.08], [5.47, 7.13, 9.58], [3.09, 7.41, 9.47], [0.09, 1.41, 9.99], [2.48, 1.42, 10.23], [5.63, 3.62, 10.62], [3.23, 3.7, 10.6], [0.02, 8.0, 11.63], [2.4, 7.93, 11.65], [5.63, 0.13, 11.97], [3.27, 0.0, 11.99], [0.09, 4.43, 12.71], [2.46, 4.43, 12.85], [3.2, 6.55, 13.24], [5.47, 6.52, 13.28], [2.29, 0.85, 13.98], [0.02, 0.82, 14.01], [5.63, 2.94, 14.41], [3.27, 2.94, 14.54], [0.09, 7.36, 15.27], [2.46, 7.23, 15.28], [5.58, 9.56, 15.6], [3.18, 9.52, 15.65], [0.0, 3.61, 16.62], [2.4, 3.57, 16.66], [5.63, 5.9, 16.98], [3.27, 5.77, 17.0], [0.09, 0.07, 17.73], [2.46, 0.08, 17.86], [3.2, 2.19, 18.25], [5.47, 2.16, 18.29], [2.29, 6.61, 18.99], [0.02, 6.58, 19.02], [5.63, 8.7, 19.42], [3.27, 8.7, 19.55], [0.09, 3.01, 20.28], [2.46, 2.88, 20.29], [5.58, 5.2, 20.61], [3.18, 5.16, 20.66], [0.0, 9.38, 21.63], [2.4, 9.34, 21.67], [5.63, 1.54, 21.99], [3.27, 1.41, 22.01], [0.09, 5.84, 22.74], [2.46, 5.84, 22.87], [3.2, 7.96, 23.26], [5.47, 7.93, 23.3], [2.29, 2.26, 24.0], [0.02, 2.23, 24.03], [5.63, 4.34, 24.43], [3.27, 4.35, 24.56], [0.09, 8.77, 25.29], [2.46, 8.64, 25.3], [5.58, 0.84, 25.64], [3.17, 0.8, 25.68], [6.22, 5.12, 26.71], [2.3, 5.04, 26.58], [5.7, 7.42, 27.06], [3.39, 7.12, 26.95], [0.08, 1.46, 27.79], [2.47, 1.51, 27.9], [3.04, 3.67, 28.19], [5.32, 3.58, 28.35], [2.6, 8.16, 28.94], [0.43, 7.7, 29.66], [5.85, 10.03, 29.51], [3.57, 0.37, 29.73], [6.12, 5.58, 29.45], [2.01, 4.47, 30.02], [5.04, 5.19, 31.59], [3.54, 6.43, 30.26], [0.11, 5.99, 51.04], [0.23, 3.11, 51.0], [5.18, 4.55, 50.91], [3.88, 5.99, 50.86], [3.68, 3.23, 50.68], [5.12, 7.76, 49.66], [1.94, 5.11, 49.66], [3.66, 1.65, 49.54], [0.56, 1.91, 49.51], [3.63, 9.92, 48.73], [0.41, 3.38, 48.14], [2.92, 7.41, 47.98], [5.93, 5.89, 47.87], [1.94, 9.15, 47.96], [5.01, 4.14, 47.7], [0.93, 0.75, 47.89], [4.12, 2.35, 47.65], [0.24, 8.38, 47.22], [3.28, 4.91, 47.11], [1.91, 2.82, 46.11], [5.1, 0.25, 46.28], [0.31, 6.66, 46.2], [3.45, 6.66, 46.2], [0.41, 4.91, 45.23], [3.59, 8.41, 45.22], [6.0, 2.38, 44.65], [2.83, 0.82, 44.65], [5.05, 4.13, 44.55], [1.87, 9.19, 44.55], [4.1, 5.88, 44.45], [0.92, 7.43, 44.45], [3.34, 3.34, 43.88], [0.16, 9.98, 43.87], [5.05, 7.93, 42.91], [1.87, 5.39, 42.91], [3.47, 1.6, 42.91], [0.28, 1.6, 42.91], [3.59, 9.97, 41.95], [0.41, 3.35, 41.94], [2.83, 7.44, 41.38], [6.01, 5.88, 41.37], [1.87, 9.19, 41.28], [5.05, 4.13, 41.27], [0.92, 0.82, 41.17], [4.1, 2.37, 41.17], [0.16, 8.4, 40.6], [3.34, 4.92, 40.6], [1.88, 2.87, 39.64], [5.05, 0.33, 39.64], [0.29, 6.66, 39.64], [3.46, 6.66, 39.64], [0.41, 4.91, 38.68], [3.59, 8.41, 38.67], [6.0, 2.38, 38.1], [2.83, 0.82, 38.1], [5.05, 4.13, 38.0], [1.87, 9.19, 38.0], [4.1, 5.88, 37.9], [0.92, 7.43, 37.9], [3.34, 3.34, 37.33], [0.16, 9.98, 37.32], [5.04, 7.89, 36.42], [1.83, 5.37, 36.38], [3.47, 1.58, 36.37], [0.28, 1.61, 36.35], [3.61, 9.94, 35.45], [0.38, 3.33, 35.3], [2.73, 7.4, 34.85], [5.92, 5.84, 34.74], [1.88, 9.19, 34.78], [4.99, 4.08, 34.69], [0.98, 0.85, 34.62], [4.05, 2.33, 34.59], [0.17, 8.42, 34.19], [3.24, 4.82, 34.07], [1.91, 2.81, 33.04], [5.02, 0.21, 33.2], [6.33, 6.76, 32.99], [3.37, 6.57, 33.09], [3.53, 8.35, 32.15], [3.09, 0.97, 31.57], [1.92, 9.48, 31.65], [0.67, 7.87, 31.31], [0.32, 0.52, 31.01]], "relaxed_positions_A": [[0.3, 2.48, 7.4], [2.45, 2.02, 6.56], [5.59, 4.55, 7.07], [3.43, 3.85, 7.62], [0.41, 8.81, 8.71], [2.48, 8.78, 7.69], [3.22, 0.7, 8.19], [5.5, 0.53, 7.96], [2.25, 5.24, 9.04], [6.35, 5.1, 9.08], [5.47, 7.13, 9.58], [3.09, 7.41, 9.47], [0.09, 1.41, 9.99], [2.48, 1.42, 10.23], [5.63, 3.62, 10.62], [3.23, 3.7, 10.6], [0.02, 8.0, 11.63], [2.4, 7.93, 11.65], [5.63, 0.13, 11.97], [3.27, 0.0, 11.99], [0.09, 4.43, 12.71], [2.46, 4.43, 12.85], [3.2, 6.55, 13.24], [5.47, 6.52, 13.28], [2.29, 0.85, 13.98], [0.02, 0.82, 14.01], [5.63, 2.94, 14.41], [3.27, 2.94, 14.54], [0.09, 7.36, 15.27], [2.46, 7.23, 15.28], [5.58, 9.56, 15.6], [3.18, 9.52, 15.65], [0.0, 3.61, 16.62], [2.4, 3.57, 16.66], [5.63, 5.9, 16.98], [3.27, 5.77, 17.0], [0.09, 0.07, 17.73], [2.46, 0.08, 17.86], [3.2, 2.19, 18.25], [5.47, 2.16, 18.29], [2.29, 6.61, 18.99], [0.02, 6.58, 19.02], [5.63, 8.7, 19.42], [3.27, 8.7, 19.55], [0.09, 3.01, 20.28], [2.46, 2.88, 20.29], [5.58, 5.2, 20.61], [3.18, 5.16, 20.66], [0.0, 9.38, 21.63], [2.4, 9.34, 21.67], [5.63, 1.54, 21.99], [3.27, 1.41, 22.01], [0.09, 5.84, 22.74], [2.46, 5.84, 22.87], [3.2, 7.96, 23.26], [5.47, 7.93, 23.3], [2.29, 2.26, 24.0], [0.02, 2.23, 24.03], [5.63, 4.34, 24.43], [3.27, 4.35, 24.56], [0.09, 8.77, 25.29], [2.46, 8.64, 25.3], [5.58, 0.84, 25.67], [3.19, 0.8, 25.67], [6.22, 5.1, 26.7], [2.31, 5.03, 26.58], [5.7, 7.4, 27.07], [3.39, 7.11, 26.94], [0.12, 1.45, 27.79], [2.5, 1.48, 27.9], [3.06, 3.66, 28.18], [5.33, 3.56, 28.38], [2.58, 8.21, 28.92], [0.45, 7.73, 29.71], [5.87, 10.02, 29.53], [3.59, 0.4, 29.78], [6.1, 5.65, 29.35], [1.99, 4.48, 29.99], [4.97, 5.27, 31.52], [3.46, 6.44, 30.19], [0.09, 5.98, 51.03], [0.21, 3.1, 50.99], [5.16, 4.55, 50.9], [3.86, 5.99, 50.84], [3.67, 3.22, 50.67], [5.1, 7.75, 49.65], [1.92, 5.1, 49.65], [3.64, 1.65, 49.52], [0.54, 1.91, 49.5], [3.61, 9.91, 48.72], [0.39, 3.37, 48.13], [2.9, 7.41, 47.97], [5.92, 5.88, 47.86], [1.92, 9.14, 47.95], [5.0, 4.13, 47.69], [0.91, 0.74, 47.88], [4.1, 2.34, 47.64], [0.22, 8.37, 47.21], [3.26, 4.9, 47.1], [1.89, 2.81, 46.1], [5.08, 0.25, 46.27], [0.29, 6.65, 46.19], [3.43, 6.66, 46.19], [0.39, 4.9, 45.22], [3.57, 8.4, 45.21], [5.99, 2.37, 44.64], [2.81, 0.81, 44.64], [5.03, 4.12, 44.54], [1.86, 9.18, 44.54], [4.08, 5.87, 44.44], [0.91, 7.43, 44.44], [3.32, 3.33, 43.87], [0.14, 9.97, 43.86], [5.04, 7.92, 42.9], [1.86, 5.38, 42.9], [3.45, 1.59, 42.9], [0.27, 1.59, 42.9], [3.57, 9.96, 41.94], [0.39, 3.34, 41.93], [2.81, 7.43, 41.36], [5.99, 5.87, 41.36], [1.86, 9.18, 41.27], [5.03, 4.12, 41.26], [0.9, 0.81, 41.16], [4.08, 2.37, 41.16], [0.14, 8.39, 40.59], [3.32, 4.91, 40.59], [1.86, 2.86, 39.63], [5.04, 0.32, 39.63], [0.27, 6.65, 39.63], [3.44, 6.65, 39.62], [0.39, 4.9, 38.67], [3.57, 8.4, 38.66], [5.99, 2.37, 38.09], [2.81, 0.81, 38.09], [5.03, 4.12, 37.99], [1.86, 9.18, 37.99], [4.08, 5.87, 37.89], [0.91, 7.43, 37.89], [3.32, 3.33, 37.32], [0.14, 9.97, 37.31], [5.03, 7.87, 36.39], [1.81, 5.37, 36.38], [3.45, 1.58, 36.37], [0.27, 1.6, 36.35], [3.6, 9.94, 35.45], [0.37, 3.32, 35.31], [2.72, 7.41, 34.89], [5.94, 5.81, 34.71], [1.87, 9.19, 34.79], [4.98, 4.07, 34.68], [0.97, 0.85, 34.63], [4.03, 2.32, 34.6], [0.18, 8.41, 34.19], [3.24, 4.82, 34.07], [1.89, 2.82, 33.04], [5.04, 0.22, 33.2], [6.34, 6.75, 32.97], [3.37, 6.58, 33.11], [3.54, 8.4, 32.23], [3.11, 1.01, 31.6], [1.95, 9.52, 31.68], [0.71, 7.89, 31.34], [0.33, 0.55, 31.04]], "largest_force_eV_per_A": 0.03}, "notes_on_the_results": {"warnings": ["The slab of BaAu₂O₄ carries a field, by which its levels are put 0.58 eV lower at the interface than in its middle. The values are less sure for that.", "Alone, the slab of BaAu₂O₄ has states deep in its gap, as a face that isn't fully reconstructed does. Its bare levels, the dipole and the work may therefore be far from a real surface's, and so may the line-up where the crystals hardly bond.", "The joined cell has next to no gap in r²SCAN, so the offsets depend on how the states there are filled.", "The joined cell has rearranged, moving an atom of Se in Cu₃PSe₄ by 1.7 Å, and another search could end elsewhere.", "Alone, the slab of BaAu₂O₄ has rearranged, moving an atom of O by 1.4 Å. Its bare levels are that slab's, and the work is measured against it.", "The comparison with measurements ranked the pairs of endings by their works of separation less the learned potential's costs of cutting their faces, and wasn't repeated with this ranking."]}, "run_times": ["structure search with the learned potential PET-MAD and D3 (164 atoms): 701 s on 16 vCPUs (AMD EPYC).", "r²SCAN+rVV10 potentials and edges of a bulk crystal in our DFT code, 2 runs (14 to 16 atoms): 7 to 9 s each on 16 vCPUs (AMD EPYC).", "HSE06 band edges of a bulk crystal in our DFT code, 2 runs (14 to 16 atoms): 11 to 18 s each on 16 vCPUs (AMD EPYC, Intel Xeon).", "r²SCAN+rVV10 relaxation of a slab in our DFT code, 7 runs (80 to 164 atoms): 137 to 1,638 s each on 16 vCPUs (AMD EPYC, Intel Xeon).", "r²SCAN+rVV10 single point of a slab in our DFT code, 7 runs (80 to 164 atoms): 62 to 957 s each on 16 vCPUs (Intel Xeon).", "r²SCAN+rVV10 single points of two or three slabs that differ in their far faces, for the ranking, in our DFT code, 2 runs (84 atoms): 207 to 302 s each on 16 vCPUs (Intel Xeon).", "HSE06 band edges of Cu₃PSe₄, at listed points and over the zone, in our DFT code (16 atoms): 16 s on 16 vCPUs (AMD EPYC).", "HSE06 band edges of BaAu₂O₄, at listed points and over the zone, in our DFT code (14 atoms): 23 s on 16 vCPUs (Intel Xeon)."]}